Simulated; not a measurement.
{"property": "cleavage with guests", "host": "Cu", "host_structure": "fcc", "plane": "(1 1 1)", "guest": "F between sites", "coverage": "4.52 per nm², which is 1 in 4 of the plane's own cells", "series": ["The cleavage of fcc Cu on (1 1 1), with guests between sites, 1 in 4 cells", "The cleavage of fcc Cu on (1 1 1), with F between sites"], "definition": "The guests lie in an ordered sheet at the cut. The work of separation is the energy to part the crystal at a cut, per unit area, and so is the sum of the two new faces' energies. The rigid one moves the two sides apart with no atom relaxed, and the traction is its slope with the opening. The relaxed work's change for each guest is the guest's energy on the new face less that in the crystal, which is the segregation energy in Rice and Wang's theory of embrittlement. A negative one weakens the crystal. The number of guests is fixed, as in a fast fracture, and every cell is neutral. The relaxed work takes them from their lowest form in the crystal to their lowest on a face, and the rigid one parts the crystal as it has relaxed around them. The rigid values are those of one cut. The cut one layer further along, or one that leaves the guests on the other half, can be weaker. Other defects of the same atoms in the crystal, such as a guest on a host atom's site, with that atom pushed out, weren't searched, and may be lower. The z axis is the plane's normal, so a slab's upper face is (1 1 1).", "method": "r²SCAN in VASP 6.6.1 (a patched build), on 28 sites that are 14.4 Å thick, in a cell of 5.05 × 5.05 Å at 60°, with about 12.5 Å of vacuum once they're apart. The learned potential PET-MAD ranked the plane's cuts, of which r²SCAN's lowest was taken, and searched the clean faces for a reconstruction in this cell. It then relaxed the guest from a grid over the faces and from just under them, and from the crystal's empty spheres near the cut, in 140 relaxations. r²SCAN relaxed the lowest forms, and every value and structure here is DFT's. In the crystal the plane's lattice and the cell's lean were held, and its height relaxed on the coarser mesh, so the traction at no opening isn't quite zero. The guest was given no moment of its own in its relaxations. Proposed forms in which a layer peels off, or a whole dense plane of a clean face slides onto other sites, were left out, since in a metastable crystal they begin another phase. The slab's middle, with 4 of its atoms, was held as in the crystal. The rest was relaxed on 36 k-points, and the energy is on 108 k-points, with Methfessel–Paxton smearing of 0.3 eV and, where its faces differ, a dipole correction. A relaxation had that only if the slab has a gap and its two vacuum levels differ by over 1 eV. The closed cell has the same points in the plane, and its cut was opened by lengthening its third vector, with fewer points along that as it opens, which can move the curve's tail by up to 3% of the work. All values are from plane waves to 600 eV and the PAW datasets Cu_GW and F_GW_new. Stresses were corrected for the basis's Pulay stress. The clean cells were run without spin. PBEsol, RPBE and r²SCAN+rVV10 repeated the key energies, and the traction at r²SCAN's peak, as single points on its structures, strained to their own lattices, but for r²SCAN+rVV10, which is on r²SCAN's. The other functionals had the starting moments of r²SCAN's magnetic states, and tried no others. Bader's charges are from critic2. Neighbours are listed out to 3.08 Å, or to 1.22 times the nearest one's distance if that is more, and gaps are those on the k-mesh. There is no spin–orbit coupling, zero-point motion or temperature.", "known_errors": "Values of this sort haven't been checked against measurements. In a few tests, a finer k-mesh, a thicker slab or single points in a second code, our DFT code, moved a guest's change in the relaxed work by about 0.01 eV, or under 1% of its cell's work. A harder search of 9 random cases moved none by over 0.01 eV. Those forms are included, but a face, or a guest on a site, may have a lower one too. The changes in the rigid work and the traction depend far more on the guest's form, and on how it lies to the cut: with N in AlN, two equally low forms give the first as 0.0 and −1.0 eV. ", "change_in_the_relaxed_work_eV_per_guest": {"r2SCAN": -3.2, "PBEsol": -3.36, "RPBE": -2.92, "r2SCAN+rVV10": -3.29}, "agreement_on_that_change": "The methods agree on the sign. They span 0.44 eV, or 14% of their mean size.", "change_in_the_relaxed_work_percent": {"r2SCAN": -73.8, "PBEsol": -74.5, "RPBE": -90.0, "r2SCAN+rVV10": -63.9}, "change_in_the_rigid_work_eV_per_guest": {"r2SCAN": -2.65, "PBEsol": -2.81, "RPBE": -2.45, "r2SCAN+rVV10": -2.73}, "change_in_the_peak_traction_percent": {"r2SCAN": -62.3, "PBEsol": -61.0, "RPBE": -71.0, "r2SCAN+rVV10": -57.7}, "agreement_on_the_traction's_change": "The methods agree on the sign. They span 13.3 percentage points, or 21% of their mean size.", "relaxed_work_of_separation_J_per_m2": {"with_guests": {"r2SCAN": 0.825, "PBEsol": 0.84, "RPBE": 0.222, "r2SCAN+rVV10": 1.343}, "clean": {"r2SCAN": 3.14, "PBEsol": 3.29, "RPBE": 2.22, "r2SCAN+rVV10": 3.72}}, "peak_traction_GPa": {"with_guests": {"r2SCAN": 8.38, "PBEsol": 9.24, "RPBE": 5.03, "r2SCAN+rVV10": 10.2}, "clean": {"r2SCAN": 22.2, "PBEsol": 23.7, "RPBE": 17.3, "r2SCAN+rVV10": 24.0}}, "cut": {"bonds_broken_in_the_cell": "12 Cu–Cu of 2.53 Å", "outermost_atoms": "4 Cu on both faces", "gap_between_its_atomic_planes_ang": 2.06}, "perfect_crystal_r2SCAN": {"space_group": "Fm-3m (225)", "conventional_cell_to_which_the_indices_refer": {"a_ang": 3.573}, "atoms": [{"element": "Cu", "neighbours_ang": "12 Cu at 2.527", "bader_charge_e": 0.0}]}, "guest_in_the_crystal_r2SCAN": {"distance_from_the_cut's_middle_ang": 0.0, "neighbours_ang": "2 Cu at 2.069, 1 Cu at 2.091, 1 Cu at 2.101, 2 Cu at 2.123, 1 Cu at 3.058, 1 Cu at 3.079", "bader_charge_e": -0.79, "expansion_along_the_normal_ang": 0.65, "starts_on_the_coarser_mesh": [{"start": "one of the search's", "ended": "as the one given"}, {"start": "one of the search's", "energy_eV": 0.0}, {"start": "a shake of the best", "energy_eV": 0.0}], "structure": {"cell_ang": [[5.053, 0.0, 0.0], [2.527, 4.376, 0.0], [-2.527, -1.459, 15.089]], "atoms_ang": ["Cu 1.238 0.742 1.146", "Cu 2.476 1.460 3.413", "Cu 3.756 2.198 5.483", "Cu 5.021 2.928 7.549", "Cu 6.282 3.655 9.624", "Cu 7.569 4.396 11.660", "Cu 8.828 5.113 13.965", "Cu 2.575 2.896 1.401", "Cu 3.754 3.680 3.432", "Cu 5.021 4.389 5.493", "Cu 6.283 5.116 7.555", "Cu 7.551 5.845 9.604", "Cu 8.809 6.549 11.681", "Cu 10.030 7.347 13.638", "Cu 3.778 0.819 1.423", "Cu 5.040 1.455 3.441", "Cu 6.287 2.197 5.496", "Cu 7.548 2.927 7.558", "Cu 8.815 3.657 9.610", "Cu 10.056 4.393 11.695", "Cu 11.369 5.037 13.670", "Cu 4.965 2.889 1.470", "Cu 6.291 3.659 3.447", "Cu 7.550 4.387 5.503", "Cu 8.813 5.116 7.554", "Cu 10.075 5.842 9.617", "Cu 11.348 6.572 11.659", "Cu 12.691 7.339 13.718", "F 3.691 2.185 15.098"]}}, "guest_on_a_face_r2SCAN": {"face": "upper", "height_over_the_host's_outermost_atom_ang": 1.42, "neighbours_ang": "3 Cu at 2.061", "bader_charge_e": -0.71, "work_function_eV": {"upper_face": 5.65, "lower_face": 4.85}, "starts_on_the_coarser_mesh": [{"start": "one of the search's", "ended": "as the one given"}, {"start": "one of the search's", "energy_eV": 0.04, "face": "upper", "height_over_the_host's_outermost_atom_ang": 1.45, "neighbours_ang": "3 Cu at 2.073"}, {"start": "a shake of the best", "energy_eV": 0.0}], "structure": {"cell_ang": [[5.053, 0.0, 0.0], [2.527, 4.376, 0.0], [0.0, 0.0, 24.9]], "atoms_ang": ["Cu 1.265 0.730 6.290", "Cu 2.527 1.459 8.334", "Cu 3.791 2.189 10.382", "Cu 5.054 2.918 12.439", "Cu 6.323 3.651 14.496", "Cu 7.581 4.377 16.613", "Cu 8.817 5.091 18.609", "Cu 2.527 2.917 6.290", "Cu 3.790 3.648 8.335", "Cu 5.054 4.376 10.382", "Cu 6.317 5.106 12.439", "Cu 7.581 5.829 14.496", "Cu 8.853 6.560 16.528", "Cu 10.108 7.325 18.609", "Cu 3.790 0.730 6.290", "Cu 5.054 1.458 8.335", "Cu 6.317 2.189 10.382", "Cu 7.581 2.918 12.439", "Cu 8.838 3.651 14.496", "Cu 10.108 4.386 16.528", "Cu 11.398 5.091 18.609", "Cu 5.054 2.918 6.295", "Cu 6.319 3.648 8.335", "Cu 7.581 4.377 10.386", "Cu 8.844 5.106 12.439", "Cu 10.108 5.836 14.486", "Cu 11.362 6.560 16.528", "Cu 12.634 7.294 18.487", "F 2.527 1.459 20.034"]}}, "clean_slab_r2SCAN": {"work_function_eV": 4.85, "largest_move_from_the_crystal's_sites_ang": 0.03}, "rigid_opening_with_guests_r2SCAN": {"columns": ["opening_ang", "energy_J_per_m2", "traction_GPa"], "rows": ["0 | 0.0 | 0.23", "0.25 | 0.104 | 6.94", "0.45 | 0.26 | 8.38", "0.65 | 0.425 | 8.04", "0.9 | 0.612 | 7.01", "1.4 | 0.891 | 4.34", "2.2 | 1.115 | 1.68", "apart | 1.23 | –"]}, "rigid_opening_clean_r2SCAN": {"columns": ["opening_ang", "energy_J_per_m2", "traction_GPa"], "rows": ["0 | 0.0 | -0.19", "0.25 | 0.274 | 18.7", "0.45 | 0.694 | 22.2", "0.65 | 1.133 | 21.2", "0.9 | 1.622 | 17.8", "1.4 | 2.318 | 10.5", "2.2 | 2.866 | 4.09", "apart | 3.148 | –"]}, "run_times": ["r²SCAN relaxation of the crystal, in VASP (1 atoms): 227 s on 16 vCPUs (AMD EPYC).", "a search of cuts and their faces on the learned potential PET-MAD (7 atoms): 66 s on 16 vCPUs (Intel Xeon).", "r²SCAN relaxation of a slab, in VASP (7 atoms): 104 s on 16 vCPUs (AMD EPYC).", "r²SCAN relaxation of a slab, from a shake, in VASP (7 atoms): 236 s on 16 vCPUs (AMD EPYC).", "a search of faces in a wider cell on the learned potential PET-MAD (28 atoms): 185 s on 16 vCPUs (AMD EPYC).", "r²SCAN relaxation of a slab, in VASP, 3 runs (28 to 29 atoms): 208 to 605 s each on 32 vCPUs (AMD EPYC).", "r²SCAN relaxation of a slab, from a shake, in VASP, 2 runs (28 to 29 atoms): 1,334 to 1,985 s each on 32 vCPUs (AMD EPYC).", "a search of a guest's sites on the learned potential PET-MAD (28 atoms): 93 s on 16 vCPUs (Intel Xeon).", "r²SCAN single point of the closed cell, in VASP, 3 runs (28 to 29 atoms): 262 to 6,925 s each on 32 vCPUs (AMD EPYC, Intel Xeon).", "r²SCAN single point of a slab, in VASP, 4 runs (28 to 29 atoms): 342 to 2,149 s each on 32 vCPUs (AMD EPYC).", "r²SCAN single point of a partly opened cut, in VASP, 12 runs (28 to 29 atoms): 322 to 2,956 s each on 32 vCPUs (AMD EPYC, Intel Xeon).", "PBEsol relaxation of the crystal, in VASP (1 atoms): 38 s on 16 vCPUs (AMD EPYC).", "PBEsol single point of the closed cell, in VASP, 2 runs (28 to 29 atoms): 480 to 3,136 s each on 32 vCPUs (AMD EPYC).", "PBEsol single point of a slab, in VASP, 4 runs (28 to 29 atoms): 281 to 1,170 s each on 32 vCPUs (AMD EPYC).", "PBEsol single point of a partly opened cut, in VASP, 2 runs (28 to 29 atoms): 206 to 1,180 s each on 32 vCPUs (AMD EPYC).", "RPBE relaxation of the crystal, in VASP (1 atoms): 43 s on 16 vCPUs (AMD EPYC).", "RPBE single point of the closed cell, in VASP, 2 runs (28 to 29 atoms): 441 to 5,031 s each on 32 vCPUs (AMD EPYC).", "RPBE single point of a slab, in VASP, 4 runs (28 to 29 atoms): 289 to 1,610 s each on 32 vCPUs (AMD EPYC).", "RPBE single point of a partly opened cut, in VASP, 2 runs (28 to 29 atoms): 268 to 2,046 s each on 32 vCPUs (AMD EPYC, Intel Xeon).", "r²SCAN+rVV10 single point of the closed cell, in VASP, 2 runs (28 to 29 atoms): 982 to 4,002 s each on 32 vCPUs (AMD EPYC).", "r²SCAN+rVV10 single point of a slab, in VASP, 4 runs (28 to 29 atoms): 476 to 3,161 s each on 32 vCPUs (AMD EPYC, Intel Xeon).", "r²SCAN+rVV10 single point of a partly opened cut, in VASP, 2 runs (28 to 29 atoms): 475 to 1,852 s each on 32 vCPUs (AMD EPYC, Intel Xeon).", "a search of a guest's sites under the faces on the learned potential PET-MAD (28 atoms): 44 s on 16 vCPUs (Intel Xeon).", "a search of a guest's sites in the crystal on the learned potential PET-MAD (28 atoms): 132 s on 16 vCPUs (Intel Xeon).", "r²SCAN relaxation of the crystal with its guest, in VASP, 2 runs (29 atoms): 4,411 to 5,869 s each on 32 vCPUs (AMD EPYC).", "r²SCAN relaxation of the crystal with its guest, from a shake, in VASP (29 atoms): 2,315 s on 32 vCPUs (AMD EPYC)."]}